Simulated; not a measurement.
{"series": "Single impacts of O on a rearranged form of bare β-Si₃N₄(0001), along the normal, aimed at a point 0.1 Å from the highest Si atom", "what_changes": "the impact's energy", "about": "These values are gathered from the members' own records, and the series may have further members that aren't given here. A pair of members is compared in the methods that have both. The methods disagree on it if two put it in opposite orders, each by more than any stated margin, and it's otherwise too close to tell if one is within that margin. Signs are counted likewise. A percentage is null where the mean size is within the margin. Agreement between methods doesn't show that they're right.", "quantities": [{"quantity": "the share of its energy that the projectile takes away, in %", "methods_and_checks": ["Each value is from one trajectory of a neutral atom into a slab at rest, by Born–Oppenheimer dynamics in VASP in the functional that is named. It hasn't been checked against measurements. The periodic cells are small, which can change what leaves and the damage. Such cells were tested against much larger ones with Ar, on a learned potential. Where either cell lost an atom off its top, both lost as many in about 70%. The counts of broken bonds differed by 28% of their mean. Bonds are judged by distance."], "members": [{"member": "5 eV", "note": "In r²SCAN: The O stays, and once relaxed lies 0.7 Å above the host's top, bonded to 1 Si and 1 N (1.51 to 1.63 Å). Nothing leaves within 240 fs. Once relaxed, atoms of the slab that have moved by over 1 Å: none. The furthest move is 0.60 Å. Bonds between its remaining atoms that are broken: 1 Si–N. New ones: none. Its own record lists a doubt.", "r²SCAN": 0.0}, {"member": "25 eV", "note": "In r²SCAN: The O is reflected, and keeps 2.97 eV (11.9% of its energy). Nothing else leaves within 242 fs. Once relaxed, atoms of the slab that have moved by over 1 Å: 1 N (it began 2.2 Å beneath the host's top). The furthest move is 1.69 Å. Bonds between its remaining atoms that are broken: 3 Si–N. New ones: 2 Si–N, 1 Si–Si and 1 N–N (1.46 to 2.39 Å).", "r²SCAN": 11.9}]}, {"quantity": "the projectile's greatest depth beneath the host's highest atom, in Å", "methods_and_checks": ["Each value is from one trajectory of a neutral atom into a slab at rest, by Born–Oppenheimer dynamics in VASP in the functional that is named. It hasn't been checked against measurements."], "members": [{"member": "5 eV", "note": "Its own record lists a doubt.", "r²SCAN": -0.56}, {"member": "25 eV", "r²SCAN": -0.39}]}, {"quantity": "the greatest kinetic energy of any of the slab's atoms, in eV", "methods_and_checks": ["Each value is from one trajectory of a neutral atom into a slab at rest, by Born–Oppenheimer dynamics in VASP in the functional that is named. It hasn't been checked against measurements."], "members": [{"member": "5 eV", "note": "Its own record lists a doubt.", "r²SCAN": 3.38}, {"member": "25 eV", "r²SCAN": 17.94}]}, {"quantity": "the potential energy at the step with the greatest force on the projectile, in eV", "methods_and_checks": ["Single points in VASP on structures from one r²SCAN trajectory for each member, counted from the slab at rest and the projectile far away. All the methods share those structures, and what an impact leaves is partly chance, so their agreement doesn't make a jump between members a trend. No such energy has been checked against a measurement."], "members": [{"member": "5 eV", "note": "Its own record lists a doubt.", "r²SCAN": 3.4, "r²SCAN+rVV10": 3.33, "PBEsol": 2.74, "RPBE": 3.75}, {"member": "25 eV", "r²SCAN": 17.17, "r²SCAN+rVV10": 17.1, "PBEsol": 16.48, "RPBE": 17.77}], "agreement": {"margin": 0.2, "all methods": {"on_each_member's_sign": {"agree": 2, "disagree": 0}, "on_each_pair's_order": {"agree": 1, "disagree": 0}}, "r²SCAN+rVV10 against r²SCAN": {"on_each_member's_sign": {"agree": 2, "disagree": 0}, "on_each_pair's_order": {"agree": 1, "disagree": 0}, "mean_difference": -0.07, "mean_absolute_difference_as_percent_of_the_mean_size": 0.7, "mean_absolute_difference_in_changes_between_members_as_percent_of_their_mean_size": 0.0}, "PBEsol against r²SCAN": {"on_each_member's_sign": {"agree": 2, "disagree": 0}, "on_each_pair's_order": {"agree": 1, "disagree": 0}, "mean_difference": -0.675, "mean_absolute_difference_as_percent_of_the_mean_size": 6.6, "mean_absolute_difference_in_changes_between_members_as_percent_of_their_mean_size": 0.2}, "RPBE against r²SCAN": {"on_each_member's_sign": {"agree": 2, "disagree": 0}, "on_each_pair's_order": {"agree": 1, "disagree": 0}, "mean_difference": 0.475, "mean_absolute_difference_as_percent_of_the_mean_size": 4.6, "mean_absolute_difference_in_changes_between_members_as_percent_of_their_mean_size": 1.8}}}, {"quantity": "the lasting energy of the relaxed slab and of all that left it, in eV", "methods_and_checks": ["Single points in VASP on structures from one r²SCAN trajectory for each member, counted from the slab at rest and the projectile far away. All the methods share those structures, and what an impact leaves is partly chance, so their agreement doesn't make a jump between members a trend. No such energy has been checked against a measurement. The periodic cells are small, which can change what leaves and the damage. Such cells were tested against much larger ones with Ar, on a learned potential. Where either cell lost an atom off its top, both lost as many in about 70%. The counts of broken bonds differed by 28% of their mean. Bonds are judged by distance."], "members": [{"member": "5 eV", "note": "Its own record lists a doubt.", "r²SCAN": -3.53, "r²SCAN+rVV10": -3.61, "PBEsol": -4.17, "RPBE": -3.34}, {"member": "25 eV", "r²SCAN": 3.57, "r²SCAN+rVV10": 3.57, "PBEsol": 3.12, "RPBE": 3.25}], "agreement": {"margin": 0.3, "all methods": {"on_each_member's_sign": {"agree": 2, "disagree": 0}, "on_each_pair's_order": {"agree": 1, "disagree": 0}}, "r²SCAN+rVV10 against r²SCAN": {"on_each_member's_sign": {"agree": 2, "disagree": 0}, "on_each_pair's_order": {"agree": 1, "disagree": 0}, "mean_difference": -0.04, "mean_absolute_difference_as_percent_of_the_mean_size": 1.1, "mean_absolute_difference_in_changes_between_members_as_percent_of_their_mean_size": 1.1}, "PBEsol against r²SCAN": {"on_each_member's_sign": {"agree": 2, "disagree": 0}, "on_each_pair's_order": {"agree": 1, "disagree": 0}, "mean_difference": -0.545, "mean_absolute_difference_as_percent_of_the_mean_size": 15.4, "mean_absolute_difference_in_changes_between_members_as_percent_of_their_mean_size": 2.7}, "RPBE against r²SCAN": {"on_each_member's_sign": {"agree": 2, "disagree": 0}, "on_each_pair's_order": {"agree": 1, "disagree": 0}, "mean_difference": -0.065, "mean_absolute_difference_as_percent_of_the_mean_size": 7.2, "mean_absolute_difference_in_changes_between_members_as_percent_of_their_mean_size": 7.2}}}]}